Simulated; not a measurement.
{"title": "Diffusion of Nb through TaSi₂, as an interstitial", "series": ["Guests in TaSi₂, between the sites", "Nb in silicides, between the sites"], "method": "Plane-wave PAW DFT in our DFT code, in a neutral periodic cell of the ideal crystal, of fixed size, at 0 K, with no zero-point energy or spin–orbit coupling. The learned potential PET-OMat-S 1.0 proposed starting structures, and gives none of the values. r²SCAN relaxed them with quicker settings: a 2×2×2 k-mesh, a smearing of 0.2 eV, coarser grids, larger cores for a host's late metals, and plane waves that fade out around 390 eV. r²SCAN's energies are single points at those structures, on a 5×5×5 mesh (interpolated from a coarser one) with that cutoff at 390 eV and a search for lower electronic and magnetic states, and are extrapolated from a smearing of 0.1 eV to none. PBEsol, RPBE and optB86b-vdW gave single points on the coarse mesh, with spin only where r²SCAN has moments and with those structures stretched to each one's own lattice, and take r²SCAN's correction for the mesh. Tantalum has 13 valence electrons.", "search": "The potential found 17 forms and tried 67 paths between them. r²SCAN then made 20 relaxations, screened the saddles that could matter by single points, and made 8 climbing-image elastic bands, from bent starts. No saddle's vibrations were calculated. The search lets the guest push out a host atom that stays near, but adds no other defect to the ideal crystal. This is diffusion through the perfect lattice, while in a real film grain boundaries are often much faster.", "definitions": "The migration barrier is the highest saddle of the lowest path found on which the guest can travel without end, over the defect's lowest form. The highest saddle over the guest's own element is the solution energy plus the barrier. The guest comes from body-centred cubic Nb. A relaxation volume is by how much the defect would swell the crystal at a fixed shape (which the bulk modulus also assumes), and directions are on the conventional cell's three axes.", "known_errors": "Interstitials' barriers in compounds haven't been checked against measurements. In tests, a final mesh 1.6 times as dense moved 9 barriers by 0.01 eV on average (0.4% of their size, and 0.03 eV at most), and 21 vacancies' formation energies by 0.03 eV on average (1.4% of their size, and 0.13 eV at most). Cells of twice the size moved 14 barriers by 0.09 eV on average (3.0% of their size, and 0.39 eV at most), and 12 vacancies' formation energies by 0.07 eV on average (2.3% of their size, and 0.29 eV at most). VASP in our DFT code's place moved 7 barriers by 0.01 eV on average (0.3% of their size, and 0.02 eV at most), and 4 vacancies' formation energies by 0.01 eV on average (0.3% of their size, and 0.02 eV at most). The search can miss a lower path or form. Of 53 routes that a test searched again, twice as hard and with other potentials, 4 ended with a saddle or a resting form over 0.1 eV lower, and 2 with one that much higher, by up to 23% of the barrier. ", "host": {"name": "TaSi₂", "structure": "CrSi₂ type", "space_group": "P6_222 (180)", "r²SCAN lattice constants, Å": [4.777, 4.777, 6.556], "r²SCAN bulk modulus, GPa": 196, "supercell": "162 sites, at least 13.11 Å from their images", "formation energy, eV per atom": {"r²SCAN": -0.46, "PBEsol": -0.58, "RPBE": -0.44, "optB86b-vdW": -0.45}, "r²SCAN mean Bader charges, e": {"Ta": 0.94, "Si": -0.47}, "r²SCAN chemical potentials, in eV from the pure elements'": {"Ta-rich": {"Ta": 0.0, "Si": -0.69}, "Si-rich": {"Ta": -1.38, "Si": 0.0}}}, "values": {"migration barrier, eV": {"r²SCAN": 1.09, "PBEsol": 0.96, "RPBE": 0.91, "optB86b-vdW": 0.94}, "solution energy, eV": {"r²SCAN": 5.35, "PBEsol": 5.39, "RPBE": 5.14, "optB86b-vdW": 5.19}, "highest saddle over the guest's own element, eV": {"r²SCAN": 6.44, "PBEsol": 6.35, "RPBE": 6.05, "optB86b-vdW": 6.13}, "directions": "That barrier is for travel along [0 0 1] or any equivalent.", "migration barrier in all three dimensions, eV": {"r²SCAN": 1.18, "PBEsol": 1.12, "RPBE": 1.04, "optB86b-vdW": 1.04}, "agreement": "r²SCAN, PBEsol, RPBE and optB86b-vdW put the migration barrier from 0.91 to 1.09 eV, a spread of 17% of r²SCAN's value."}, "rates": {"about": "Each is log₁₀ of a rate in s⁻¹, as ν exp(−E/kT) with that functional's energy. ν is 4.1 THz, the frequency in a sine-shaped well of the limiting hop's r²SCAN height, length and mass. That leaves out the entropy and the number of equivalent hops, which can add two or more decades, and an error of 0.1 eV is 0.75 decades at 400 °C.", "one interstitial's passages over the highest saddle": {"100 °C": {"r²SCAN": -2.1, "PBEsol": -0.3, "RPBE": 0.3, "optB86b-vdW": -0.0}, "400 °C": {"r²SCAN": 4.5, "PBEsol": 5.4, "RPBE": 5.8, "optB86b-vdW": 5.6}, "800 °C": {"r²SCAN": 7.5, "PBEsol": 8.1, "RPBE": 8.3, "optB86b-vdW": 8.2}}}, "the lowest form, in r²SCAN": {"form": "The guest lies off the sites, 1.28 Å from the nearest. Empty or shared sites: Si (1.3 Å from the guest), Si (1.3 Å from the guest). An atom of Si (2.4 Å from the guest) lies off the sites, 2.26 Å from an atom of Si. An atom of Si (2.4 Å from the guest) lies off the sites, 2.26 Å from an atom of Si.", "guest's nearest atoms' distances, Å": {"Si": [2.36, 2.36, 2.7, 2.7, 2.72, 2.72], "Ta": [2.59, 2.59]}, "guest's Bader charge, e": 0.45, "guest's Bader volume, Å³": 14.2, "guest's moment, μB": 0.0, "relaxation volume, Å³": 23.6, "atoms around the guest (x y z from it, Å)": "Si 1.44 -0.77 1.71; Si -1.39 0.87 -1.71; Ta -1.95 1.24 1.16; Ta 2.05 -1.07 -1.16; Si 1.78 1.70 -1.12; Si 0.58 2.39 1.12; Si -1.78 -1.73 1.12; Si -0.61 -2.41 -1.11; Ta 0.67 -3.09 1.09; Ta -3.01 -0.97 -1.09; Ta -0.57 3.16 -1.09; Ta 3.02 1.09 1.09; Ta -0.54 -0.96 -3.28; Ta -0.56 -0.95 3.28"}, "the highest saddle, in r²SCAN": {"on a hop in which": "the guest moves 1.63 Å, an atom of Si moves 1.15 Å and an atom of Si moves 1.06 Å", "guest's nearest atoms' distances, Å": {"Si": [2.36, 2.44, 2.44, 2.74, 2.93, 2.95, 2.99], "Ta": [2.54, 2.81, 2.83, 2.95]}, "guest's moment, μB": 0.0, "relaxation volume, Å³": 25.2, "atoms around the guest (x y z from it, Å)": "Si -1.92 0.59 -1.25; Si 1.93 1.46 -0.29; Si 0.64 -0.99 2.14; Ta 1.92 -1.65 -0.21; Si 0.44 1.88 1.94; Ta -0.67 2.71 -0.30; Ta -1.90 0.57 2.02; Si 1.69 -0.14 -2.39; Si -0.69 -2.86 -0.22; Ta -0.67 -1.48 -2.46; Si -0.34 1.35 -2.64; Ta -3.05 -1.47 -0.25; Si -1.83 -2.23 1.95"}, "path": {"about": "Energies here are r²SCAN's with the quicker settings, over form A, which is the lowest with the final ones. These hops can be repeated without end, and each round advances the guest by 2.19 Å along [0 0 1] on average.", "forms": {"A": {"energy, eV": 0.0, "form": "The guest lies off the sites, 1.28 Å from the nearest. Empty or shared sites: Si (1.3 Å from the guest), Si (1.3 Å from the guest). An atom of Si (2.4 Å from the guest) lies off the sites, 2.26 Å from an atom of Si. An atom of Si (2.4 Å from the guest) lies off the sites, 2.26 Å from an atom of Si."}, "B": {"energy, eV": 0.53, "form": "The guest lies off the sites, 1.31 Å from the nearest. Empty or shared sites: Si (1.3 Å from the guest), Si (1.3 Å from the guest). An atom of Si (2.3 Å from the guest) lies off the sites, 2.25 Å from an atom of Si. An atom of Si (2.3 Å from the guest) lies off the sites, 2.24 Å from an atom of Si."}}, "hops": [{"from": "A", "to": "B", "in which": "the guest moves 1.63 Å, an atom of Si moves 1.15 Å and an atom of Si moves 1.06 Å", "top, eV": 1.09}, {"from": "B", "to": "A", "in which": "the guest moves 1.63 Å, an atom of Si moves 1.15 Å and an atom of Si moves 1.06 Å", "top, eV": 1.09}]}, "run_times": ["r²SCAN relaxation of the perfect supercell, in our DFT code (162 atoms): 145 s on 16 vCPUs (AMD EPYC).", "r²SCAN single points at the full cutoff, on the fine mesh with a search for lower electronic states, and on the coarse mesh, in our DFT code, 6 runs (162 to 163 atoms): 375 to 1,133 s each on 32 vCPUs (AMD EPYC, Intel Xeon).", "single points in PBEsol, RPBE, optB86b-vdW, in our DFT code, 2 runs (162 to 163 atoms): 196 to 1,611 s each on 8 vCPUs (AMD EPYC, Intel Xeon).", "relaxations of a reference crystal or molecule in each functional, in our DFT code, 8 runs (1 to 9 atoms): 5 to 43 s each on 8 vCPUs (AMD EPYC).", "a search for forms and paths with the learned potential PET-OMat-S 1.0, which only proposes structures (163 atoms): 811 s on 8 vCPUs (Intel Xeon).", "a stretch of the search for the lowest path, which is many r²SCAN relaxations and elastic bands, in our DFT code, 4 runs (163 atoms): 747 to 3,287 s each on 16 vCPUs (AMD EPYC, Intel Xeon)."]}